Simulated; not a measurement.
{"step": "cyclo[CCHCHCHCH]* → CHCHCHCHC*", "face": "IrAl(110)", "method": "r²SCAN+rVV10 single points in two plane-wave PAW programs, our DFT code and VASP 6.6.1 (at 600 eV, mostly on its GW or hard potentials, with real-space projectors and from a rough start in RPBE), on a saddle and the minima on its two sides, as rev-vdW-DF2 made them from a learned potential's path. They share the slab of 64 atoms, the k-mesh and the smearing. Both values are without spin, so that they can be compared. rev-vdW-DF2 found no moment at the saddle, though r²SCAN may have a lower, magnetic state. The minima needn't be the lowest states of the reactants and products, and a star marks what is adsorbed. This tests the programs, and says nothing of the functional's own error.", "bonded": {"before": "C to 1 Al and 1 Ir; C to 1 Al; C to 1 Ir", "top": "C to 1 Al and 2 Ir; C to 1 Al and 1 Ir; C to 1 Ir", "after": "C to 1 Al and 2 Ir; C to 1 Al and 1 Ir; C to 1 Ir"}, "top_above_the_minimum_before_it_eV": {"our DFT code": 0.771, "VASP": 0.764, "difference": "0.007 eV, 0.9% of their mean size"}, "top_above_the_minimum_after_it_eV": {"our DFT code": 0.14, "VASP": 0.134, "difference": "0.006 eV, 4.4% of their mean size"}, "run_times": ["r²SCAN+rVV10 single point on a slab in our DFT code, with a search for lower electronic states, 3 runs (73 atoms): 164 to 363 s each on 16 vCPUs (AMD EPYC, Intel Xeon)."]}